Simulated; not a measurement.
{"formula": "YNi4Ga", "space_group": "Cmmm", "property": "plasma frequency and Fermi velocity", "method": {"name": "r²SCAN", "program": "The DFT code and BoltzTraP2 26.3.1", "known_error": "In our tests on 28 metals, its plasma frequencies missed the measured ones by 13% in the median and were mostly too high, most of all in the magnets Fe and FeSn, at 1.7 and 2.6 times the measured."}, "notes": ["BoltzTraP2 interpolated the bands from 7969 irreducible k-points. The sums over the Fermi surface are at 300 K, without spin–orbit coupling. The plasma frequency is Drude's, unscreened. All electrons are taken to have one mean free path λ, which isn't calculated. Correlations that make electrons heavier are left out."], "structure": {"cell": {"a": 4.954, "b": 8.396, "c": 3.975}, "sites": [["Y", "2a", 0, 0, 0], ["Ni", "4f", 0.25, 0.25, 0.5], ["Ni", "4i", 0, 0.3304, 0], ["Ga", "2c", 0.5, 0, 0.5]], "relaxed_in": "r²SCAN", "starting_structure": "a guess, made by putting other elements into another crystal's structure, and relaxing or resizing it with learned potentials"}, "values": {"plasma_frequency_eV": 3.89, "rms_fermi_velocity_1e5_m_per_s": 4.06, "resistivity_times_mean_free_path_1e-16_ohm_m2": 14.6, "lowest_plasma_frequency_eV": 3.58, "highest_plasma_frequency_eV": 4.44, "resistivity_times_mean_free_path_along_best_axis_1e-16_ohm_m2": 13.0, "resistivity_times_mean_free_path_along_worst_axis_1e-16_ohm_m2": 15.8}, "ground_state": {"method": "r²SCAN", "program": "dft", "energy_above_hull_meV_per_atom": 0, "magnetic_order": "none"}, "notes_on_the_results": {"notes": ["The plasma frequency is 4.44 eV along b, 3.60 along a and 3.58 along c, with a root mean square of 3.89. On their own k-mesh, these sums have 0.48 states per eV and atom at the Fermi level.", "The resistivity times λ is 13.0 × 10⁻¹⁶ Ω m² along b, 15.5 along c and 15.8 along a, with a harmonic mean of 14.6."]}, "run_times": {"this_property": ["r²SCAN single point with band energies, 5 runs (6 atoms, 576 k-points): from 15 s (bands at 161 k-points) to 23 s (bands at 320 k-points) on 4 vCPUs (AMD EPYC), summing to 1.7 min.", "r²SCAN single point with band energies, 9 runs (6 atoms, 576 k-points): from 8 s (bands at 392 k-points) to 16 s (bands at 1,594 k-points) on 16 vCPUs (AMD EPYC), summing to 1.9 min.", "BoltzTraP2, band interpolation and Boltzmann transport, 4 runs (6 atoms, 6 bands): from 5 s (161 irreducible k-points) to 44 s (2,808 irreducible k-points) on 4 vCPUs (Intel Xeon), summing to 65 s.", "BoltzTraP2, band interpolation and Boltzmann transport (6 atoms, 6 bands, 7,969 irreducible k-points): 4.2 min on 32 vCPUs (AMD EPYC).", "Together these used 2.9 vCPU-hours."]}}